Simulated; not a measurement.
{"title": "A molecule parts over two of the surface's atoms (the etchant: HCl; the proton's relay: none; the surface: bare tetragonal SrTiO₃(001), TiO₂-ended; the earlier steps: 3 × HCl on one Ti; the atoms to which its halves are drawn: Ti and O)", "sort": "a molecule parts over two of the surface's atoms", "series": [{"series": "A molecule parts over two of the surface's atoms (the etchant: HCl; the proton's relay: none; the earlier steps: 3 × HCl on one cation; the atoms to which its halves are drawn: a cation and O)", "what_changes": "the surface and its site", "here": "bare tetragonal SrTiO₃(001), TiO₂-ended; Ti and O"}, {"series": "A molecule parts over two of the surface's atoms (the etchant: HCl; the proton's relay: none; the surface: bare tetragonal SrTiO₃(001), TiO₂-ended; the atoms to which its halves are drawn: Ti and O; the earlier steps' gas: HCl)", "what_changes": "the number of earlier steps on that atom", "here": "3"}, {"series": "A molecule parts over two of the surface's atoms (the etchant: HX; the proton's relay: none; the surface: bare tetragonal SrTiO₃(001), TiO₂-ended; the earlier steps: 3 × HX on one Ti; the atoms to which its halves are drawn: Ti and O)", "what_changes": "the halogen X", "here": "Cl"}], "method": "The structures were to be converged with r²SCAN+rVV10 on a slab, in the DFT code, after any search for them with a learned potential.", "no_result": "The step wasn't searched, since the product of the earlier step *TiCl + *O + HCl(g) → *TiCl–Cl + *O–H rearranged as it relaxed. ", "run_times": ["search for the lowest product with the learned potential PET-MAD and D3(BJ), 3 runs (106 to 108 atoms): 299 to 453 s each on 16 vCPUs (AMD EPYC, Intel Xeon).", "r²SCAN+rVV10 relaxation, with the learned potential PET-MAD choosing the steps, 6 runs (104 to 108 atoms): 68 to 311 s each on 16 vCPUs (AMD EPYC, Intel Xeon).", "r²SCAN+rVV10 single point, with a search for lower electronic states, 6 runs (104 to 108 atoms): 168 to 576 s each on 16 vCPUs (AMD EPYC, Intel Xeon).", "r²SCAN+rVV10 relaxation of a molecule in the DFT code, with the learned potential PET-MAD choosing the steps (2 atoms): 11 s on 8 vCPUs (AMD EPYC).", "r²SCAN+rVV10 single point of a molecule in the DFT code, with a search for lower electronic states (2 atoms): 15 s on 8 vCPUs (AMD EPYC)."]}